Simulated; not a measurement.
{"formula": "Rh2SiBi", "space_group": "Pmc2_1", "property": "plasma frequency and Fermi velocity", "method": {"name": "r²SCAN", "program": "The DFT code and BoltzTraP2 26.3.1", "known_error": "In our tests on 28 metals, its plasma frequencies missed the measured ones by 13% in the median and were mostly too high, most of all in the magnets Fe and FeSn, at 1.7 and 2.6 times the measured."}, "notes": ["BoltzTraP2 interpolated the bands from 252 irreducible k-points. The sums over the Fermi surface are at 300 K, without spin–orbit coupling. The plasma frequency is Drude's, unscreened. All electrons are taken to have one mean free path λ, which isn't calculated. Correlations that make electrons heavier are left out."], "values": {"plasma_frequency_eV": 3.41, "rms_fermi_velocity_1e5_m_per_s": 6.27, "resistivity_times_mean_free_path_1e-16_ohm_m2": 27.9, "lowest_plasma_frequency_eV": 2.48, "highest_plasma_frequency_eV": 4.72, "resistivity_times_mean_free_path_along_best_axis_1e-16_ohm_m2": 15.0, "resistivity_times_mean_free_path_along_worst_axis_1e-16_ohm_m2": 49.3}, "structure": {"cell": {"a": 3.69, "b": 6.703, "c": 5.698}, "sites": [["Rh", "2a", 0, 0.11, -0.0463], ["Rh", "2b", 0.5, 0.473, 0], ["Si", "2a", 0, 0.3811, 0.7133], ["Bi", "2b", 0.5, 0.1555, 0.3084]], "relaxed_in": "r²SCAN", "starting_structure": "a guess, made by putting other elements into a known structure and scaling its cell"}, "ground_state": {"method": "r²SCAN", "program": "dft", "energy_above_hull_meV_per_atom": 219, "magnetic_order": "none"}, "notes_on_the_results": {"notes": ["The plasma frequency is 4.72 eV along a, 2.54 along c and 2.48 along b, with a root mean square of 3.41. On their own k-mesh, these sums have 0.20 states per eV and atom at the Fermi level.", "The resistivity times λ is 15.0 × 10⁻¹⁶ Ω m² along a, 48.3 along b and 49.3 along c, with a harmonic mean of 27.9."]}, "run_times": {"this_property": ["r²SCAN single point with band energies (8 atoms, 320 k-points, bands at 105 k-points): 21 s on 4 vCPUs (AMD EPYC).", "r²SCAN single point with band energies, 2 runs (8 atoms, 320 k-points): 12 s (bands at 252 k-points) and 19 s (bands at 320 k-points) on 16 vCPUs (AMD EPYC).", "BoltzTraP2, band interpolation and Boltzmann transport, 2 runs (8 atoms, 5 bands): 4 s (105 irreducible k-points) and 4 s (252 irreducible k-points) on 4 vCPUs (AMD EPYC).", "Together these used 10 vCPU-minutes."]}}